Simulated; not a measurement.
{"material": "P2/c InTaO₄(110) on Ia-3 Y₂O₃(110)", "family": "junctions of semiconductors and insulators", "design": {"substrate": "Y2O3", "film": "InTaO4", "fit": 1}, "method": "One abrupt interface between two stoichiometric slabs in vacuum, at 0 K, with the film strained to the substrate. Indices are on the axes of each space group's standard setting. Each crystal was relaxed beforehand in r²SCAN+rVV10 in VASP. The learned potential PET-MAD ranked its faces and endings, and with D3 chose the arrangement, and but for magnetic metals and some other magnets set the film's thinning and inner displacements and each slab's far face, which DFT holds as they are. r²SCAN+rVV10 in our DFT code (PAW, 480 eV, dipole correction) relaxed up to 6 Å on each side of the interface, and the same atoms of each slab alone, for up to three pairs of endings. The values are those of the pair with the highest work of separation less the cost of its two cuts, which is the potential's less what the bare slabs gain in DFT. Band edges are those of the unstrained bulk crystals in HSE06, plus any spin–orbit shift from r²SCAN in VASP, lined up by the atoms' potentials in each slab's middle, and followed to the interface along any field there.", "check_against_measurements": {"summary": "The valence offsets were compared with published measurements on 103 pairs, whatever face was measured, and the conduction offsets on 40, many of them derived from measured gaps. They were 0.91 and 0.93 eV off (root mean square). Half of the valence offsets were within 0.38 eV, but 19 missed by over 1 eV, and the worst by 3.9 eV. Sorted afterwards, those with a face that is said to be made neutral by a partly filled plane, or with a warning of a field, did no better than predicting no change, and those with a gap of over 6 eV were about 1.2 eV off. The work and the dipole are unchecked. About a fifth of the library was added after this comparison: most of its magnets, ordered alloys and semimetals, every crystal of over 24 atoms, and those with Pr, Nd or a noble gas.", "properties": {"valence offset": {"bar": "missed, with a mean error in a change of 0.92 eV, against a bar of 0.35 and 1.76 for predicting no change", "least_change_taken_as_resolved": "0.95 eV"}, "conduction offset": {"bar": "missed, with a mean error in a change of 0.70 eV, against a bar of 0.35 and 1.42 for predicting no change", "least_change_taken_as_resolved": "0.95 eV"}}}, "warnings": ["Only those faces of Y₂O₃ that have small cells were tried, so it may have one of lower energy.", "Nothing tests how far the two crystals would react in time, or whether this interface could be grown. Other faces, endings or oxygen contents can give very different values."], "substrate": {"formula": "Y2O3", "space_group": "Ia-3", "lattice_lengths_A": [10.585, 10.585, 10.585], "face": "(110)", "cells_in_the_ending": 1, "outer_planes_before_relaxing": "Y₃O₃, YO₃ at 0.4 Å, YO₃ at 1.9 Å, Y₃O₂ at 2.2 Å", "on_the_relaxed_bare_face": "each element's outermost atom lies at a depth of 0.0 Å for O and 0.1 Å for Y", "hse06_gap_eV": 5.68, "r2scan_rvv10_gap_without_spin_orbit_coupling_eV": 4.61, "spin_orbit_coupling_included": true, "bare_ionisation_energy_eV": 5.92, "bare_electron_affinity_eV": 0.24}, "film": {"formula": "InTaO4", "space_group": "P2/c", "lattice_lengths_A": [4.837, 5.782, 5.162], "face": "(110)", "cells_in_the_ending": 1, "outer_planes_before_relaxing": "InTaO₂, O₂ at 0.8 Å, O₂ at 2.0 Å, InTaO₂ at 2.7 Å", "on_the_relaxed_bare_face": "each element's outermost atom lies at a depth of 0.0 Å for O, 0.7 Å for In and 0.7 Å for Ta", "note": "The lattice lengths are the unstrained crystal's, and the bare levels the strained film's.", "hse06_gap_eV": 5.36, "r2scan_rvv10_gap_without_spin_orbit_coupling_eV": 4.31, "spin_orbit_coupling_included": true, "bare_ionisation_energy_eV": 8.19, "bare_electron_affinity_eV": 2.83}, "fit": "2 cells of InTaO₄(110) on 1 of Y₂O₃(110), with [1-11] along [1-1-1], in 79.2 Å² and 220 atoms; the film is strained by +2.7% and −0.9% in the plane and −0.8% along its normal", "values": {"valence_offset_eV": -0.19, "conduction_offset_eV": -0.5, "work_of_separation_J_per_m2": 2.7, "shortest_distance_across_A": 1.97, "interface_dipole_eV": 2.09, "alignment": "staggered (type II), with the lower conduction edge in InTaO₄ and the higher valence edge in Y₂O₃"}, "standard_errors": {"valence_offset_eV": 0.11, "conduction_offset_eV": 0.11, "interface_dipole_eV": 0.19}, "definitions": {"valence_offset_eV": "The film's valence edge less the substrate's.", "conduction_offset_eV": "The film's conduction edge less the substrate's.", "work_of_separation_J_per_m2": "The energy to part the interface into two relaxed slabs, with the film still strained.", "shortest_distance_across_A": "The shortest distance between an atom of the substrate and one of the film.", "interface_dipole_eV": "How far joining raises the film's levels against the substrate's, from where a common vacuum level puts them.", "standard_errors": "Rough allowances for tied endings, a field in a slab, charge in r²SCAN's bands or a semimetal's gap on the k-mesh. They aren't statistical, and leave out the method's own error."}, "search": ["the learned potential PET-MAD, with D3's dispersion, relaxed 64 placings of 2 pairs of endings, and has a work of separation of 2.70 J/m² for this one", "Y₂O₃ ends, before relaxing and in one cell of its face, in Y₃O₃, YO₃ at 0.4 Å, YO₃ at 1.9 Å, Y₃O₂ at 2.2 Å", "InTaO₄ ends, before relaxing and in one cell of its face, in InTaO₂, O₂ at 0.8 Å, O₂ at 2.0 Å, InTaO₂ at 2.7 Å"], "other_endings": ["in the same DFT with Y₂O₃ ending in YO₃, Y₃O₂ at 0.4 Å, O at 0.6 Å, Y₃O₃ at 2.1 Å, which ranks 0.00 J/m² behind: valence offset −0.40 eV, conduction offset −0.71 eV, dipole +1.70 eV and work of separation 2.70 J/m², with a bare ionisation energy of 6.10 eV for Y₂O₃ and Ta–O nearest across (its joined cell's furthest atom, of O, moved 0.42 Å)", "another pair of endings ties with the first, in this ranking or in the potential's alone, so its values could have come first"], "bonding": "shortest distance across 1.97 Å (Ta–O, the film's atom first); contacts within 1.17 times their covalent radii and 0.7 Å of both atoms' shortest: Ta–O 3.8 per nm² at 1.97–2.15 Å, In–O 3.8 per nm² at 2.19–2.31 Å, O–Y 10.1 per nm² at 2.22–2.72 Å", "structure": {"cell_A": [[9.167, 0.0, 0.0], [-3.056, 8.643, 0.0], [0.0, 0.0, 50.4]], "symbols": "O Y O O Y Y O O Y O Y O O O Y Y O O O Y O Y O O Y Y O O Y O Y O O O Y Y O O O Y O Y O O Y Y O O Y O Y O O O Y Y O O O Y O Y O O Y Y O O Y O Y O O O Y Y O O O Y O Y O O Y Y O O Y O Y O O O Y Y O O O Y O O Ta In O O O O In Ta O O O O Ta In O O O O In Ta O O O O Ta In O O O O In Ta O O O O Ta In O O O O In Ta O O O O Ta In O O O O In Ta O O O O Ta In O O O O In Ta O O O O Ta In O O O O In Ta O O O O Ta In O O O O In Ta O O O O Ta In O O O O In Ta O O O O Ta In O O O O In Ta O O", "substrate_atoms": 100, "positions_from_the_learned_potential_A": [[0.86, 4.26, 7.0], [4.31, 0.22, 7.19], [3.83, 2.34, 7.07], [6.65, 5.92, 7.22], [1.54, 2.23, 7.37], [4.61, 6.53, 7.4], [2.45, 6.98, 7.26], [-0.66, 1.96, 7.57], [-1.24, 4.17, 7.55], [2.27, 0.02, 7.61], [1.72, 5.35, 8.71], [5.25, 7.83, 8.95], [5.25, 0.82, 9.01], [4.04, 5.23, 8.99], [4.41, 3.0, 9.1], [-1.72, 7.27, 9.02], [6.6, 3.38, 9.24], [2.09, 3.11, 9.29], [-0.47, 5.4, 9.25], [7.48, 1.26, 9.35], [-0.73, 8.54, 10.66], [4.38, 6.63, 10.78], [2.06, 6.44, 10.73], [-0.46, 2.31, 10.93], [-1.51, 4.33, 11.0], [4.58, 0.0, 11.01], [6.59, 6.34, 11.06], [4.05, 2.21, 11.23], [1.74, 2.03, 11.23], [6.85, 0.08, 11.32], [-1.33, 7.42, 12.62], [6.58, 3.24, 12.7], [4.05, 5.59, 12.71], [-0.47, 5.26, 12.78], [1.73, 5.68, 12.86], [7.84, 1.36, 12.86], [2.06, 3.47, 12.95], [0.86, 7.84, 13.02], [0.86, 0.81, 13.03], [4.38, 3.38, 13.11], [3.92, 8.64, 14.41], [7.44, 4.46, 14.49], [-2.33, 6.71, 14.5], [3.78, 1.84, 14.65], [4.58, 6.48, 14.73], [1.53, 2.16, 14.73], [-0.73, 2.48, 14.82], [2.33, 6.25, 14.97], [1.73, 8.5, 14.98], [5.25, 4.33, 15.05], [7.84, 0.94, 16.36], [2.19, 3.52, 16.44], [-0.86, 5.12, 16.45], [0.99, 0.85, 16.52], [-1.73, 7.28, 16.61], [4.38, 2.96, 16.61], [0.47, 7.7, 16.69], [5.12, 7.38, 16.76], [5.64, 1.08, 16.77], [1.33, 5.54, 16.85], [5.38, 4.23, 18.16], [1.33, 2.3, 18.23], [8.17, 2.12, 18.24], [2.58, 6.62, 18.4], [4.58, 0.0, 18.48], [-1.53, 4.32, 18.48], [3.53, 2.02, 18.56], [-2.06, 6.52, 18.71], [4.78, 6.34, 18.72], [0.73, 4.41, 18.8], [4.78, 3.1, 20.13], [0.46, 7.56, 20.2], [1.03, 1.25, 20.18], [5.63, 0.93, 20.27], [7.83, 1.35, 20.33], [1.72, 5.67, 20.37], [5.11, 7.8, 20.41], [6.97, 3.52, 20.49], [3.91, 5.13, 20.5], [-1.73, 7.7, 20.6], [0.91, 4.27, 21.92], [4.4, 0.13, 22.0], [3.83, 2.39, 22.04], [6.79, 6.19, 22.13], [1.58, 2.18, 22.17], [4.53, 6.48, 22.2], [2.29, 6.76, 22.32], [8.49, 1.85, 22.41], [-1.31, 4.19, 22.43], [2.19, 0.02, 22.62], [1.74, 5.29, 23.99], [5.14, 7.6, 24.16], [5.43, 0.74, 23.85], [4.12, 5.09, 23.82], [4.5, 2.92, 24.22], [-1.78, 7.25, 24.1], [6.72, 3.31, 24.13], [2.1, 3.04, 24.28], [-0.44, 5.52, 24.02], [7.56, 1.16, 24.31], [2.63, 3.8, 43.32], [5.75, 2.2, 43.4], [4.33, 3.22, 42.65], [1.07, 5.1, 42.73], [1.96, 0.51, 42.22], [-0.47, 3.9, 42.1], [4.03, 2.3, 41.05], [1.99, 5.77, 40.95], [2.29, 1.25, 40.32], [-0.8, 3.36, 40.37], [0.41, 8.04, 40.13], [1.3, 3.1, 40.12], [5.98, 0.65, 39.36], [3.83, 4.37, 39.31], [1.97, 4.68, 39.12], [5.06, 2.53, 39.09], [8.29, 2.25, 38.56], [3.23, 1.59, 38.4], [1.66, 3.99, 37.39], [5.73, 3.3, 37.23], [-0.19, 3.05, 36.71], [2.87, 0.89, 36.68], [1.01, 1.22, 36.49], [4.99, 0.61, 36.47], [3.53, 2.46, 35.65], [1.39, 6.17, 35.63], [5.65, 2.18, 35.44], [2.6, 4.34, 35.41], [-0.27, 8.42, 34.89], [0.75, 3.41, 34.73], [5.29, 1.5, 33.71], [3.25, 5.13, 33.55], [3.45, 0.57, 33.02], [0.39, 2.72, 33.0], [1.59, 7.38, 32.81], [2.51, 2.45, 32.78], [1.06, 4.29, 31.97], [5.03, 3.68, 31.94], [3.18, 4.02, 31.76], [6.23, 1.85, 31.73], [0.31, 1.61, 31.21], [4.38, 0.92, 31.05], [2.84, 3.3, 30.04], [6.94, 2.66, 29.9], [1.0, 2.37, 29.39], [4.03, 0.21, 29.33], [2.19, 0.53, 29.05], [0.07, 4.28, 29.14], [4.75, 1.79, 28.31], [2.62, 5.51, 28.34], [0.78, 5.82, 28.09], [3.83, 3.68, 28.14], [0.93, 7.73, 27.53], [1.94, 2.79, 27.47], [0.57, 5.1, 26.39], [4.31, 4.31, 26.21], [1.84, 8.54, 25.82], [1.67, 1.94, 25.86], [-0.16, 2.4, 25.46], [3.54, 1.43, 25.62], [5.69, 8.12, 43.32], [-0.36, 6.52, 43.4], [-1.79, 7.54, 42.65], [7.18, 0.77, 42.73], [5.02, 4.83, 42.22], [2.58, 8.22, 42.1], [-2.08, 6.62, 41.05], [8.1, 1.45, 40.95], [5.34, 5.57, 40.32], [2.26, 7.68, 40.37], [6.52, 3.72, 40.13], [4.36, 7.42, 40.12], [-0.14, 4.97, 39.36], [0.77, 0.05, 39.31], [8.08, 0.36, 39.12], [-1.05, 6.85, 39.09], [2.18, 6.57, 38.56], [6.29, 5.92, 38.4], [4.71, 8.31, 37.39], [-0.38, 7.62, 37.23], [2.87, 7.37, 36.71], [5.92, 5.21, 36.68], [4.07, 5.54, 36.49], [-1.13, 4.94, 36.47], [6.59, 6.78, 35.65], [7.5, 1.85, 35.63], [-0.46, 6.5, 35.44], [8.71, 0.02, 35.41], [5.84, 4.1, 34.89], [3.81, 7.73, 34.73], [-0.82, 5.82, 33.71], [0.2, 0.81, 33.55], [6.5, 4.89, 33.02], [3.44, 7.04, 33.0], [7.7, 3.06, 32.81], [5.56, 6.77, 32.78], [4.11, 8.61, 31.97], [-1.08, 8.01, 31.94], [-2.93, 8.34, 31.76], [0.12, 6.17, 31.73], [3.37, 5.93, 31.21], [-1.73, 5.24, 31.05], [5.9, 7.66, 30.01], [0.81, 6.97, 29.9], [4.07, 6.73, 29.35], [7.14, 4.58, 29.31], [5.29, 4.91, 29.13], [3.11, 8.6, 29.11], [-1.36, 6.13, 28.26], [8.73, 1.18, 28.27], [6.87, 1.55, 28.16], [-2.39, 7.95, 27.96], [7.06, 3.45, 27.54], [4.89, 7.07, 27.3], [6.61, 0.97, 26.38], [1.24, 0.07, 25.98], [-1.29, 4.25, 25.73], [4.62, 6.11, 25.63], [2.74, 6.74, 25.41], [6.52, 5.84, 25.58]], "relaxed_positions_A": [[0.86, 4.26, 7.0], [4.31, 0.22, 7.19], [3.83, 2.34, 7.07], [6.65, 5.92, 7.22], [1.54, 2.23, 7.37], [4.61, 6.53, 7.4], [2.45, 6.98, 7.26], [-0.66, 1.96, 7.57], [-1.24, 4.17, 7.55], [2.27, 0.02, 7.61], [1.72, 5.35, 8.71], [5.25, 7.83, 8.95], [5.25, 0.82, 9.01], [4.04, 5.23, 8.99], [4.41, 3.0, 9.1], [-1.72, 7.27, 9.02], [6.6, 3.38, 9.24], [2.09, 3.11, 9.29], [-0.47, 5.4, 9.25], [7.48, 1.26, 9.35], [-0.73, 8.54, 10.66], [4.38, 6.63, 10.78], [2.06, 6.44, 10.73], [-0.46, 2.31, 10.93], [-1.51, 4.33, 11.0], [4.58, 0.0, 11.01], [6.59, 6.34, 11.06], [4.05, 2.21, 11.23], [1.74, 2.03, 11.23], [6.85, 0.08, 11.32], [-1.33, 7.42, 12.62], [6.58, 3.24, 12.7], [4.05, 5.59, 12.71], [-0.47, 5.26, 12.78], [1.73, 5.68, 12.86], [7.84, 1.36, 12.86], [2.06, 3.47, 12.95], [0.86, 7.84, 13.02], [0.86, 0.81, 13.03], [4.38, 3.38, 13.11], [3.92, 8.64, 14.41], [7.44, 4.46, 14.49], [-2.33, 6.71, 14.5], [3.78, 1.84, 14.65], [4.58, 6.48, 14.73], [1.53, 2.16, 14.73], [-0.73, 2.48, 14.82], [2.33, 6.25, 14.97], [1.73, 8.5, 14.98], [5.25, 4.33, 15.05], [7.84, 0.94, 16.36], [2.19, 3.52, 16.44], [-0.86, 5.12, 16.45], [0.99, 0.85, 16.52], [-1.73, 7.28, 16.61], [4.38, 2.96, 16.61], [0.47, 7.7, 16.69], [5.12, 7.38, 16.76], [5.64, 1.08, 16.77], [1.33, 5.54, 16.85], [5.38, 4.23, 18.16], [1.33, 2.3, 18.23], [8.17, 2.12, 18.24], [2.58, 6.62, 18.4], [4.58, 0.0, 18.48], [-1.53, 4.32, 18.48], [3.53, 2.02, 18.56], [-2.06, 6.52, 18.71], [4.78, 6.34, 18.72], [0.73, 4.41, 18.8], [4.78, 3.1, 20.12], [0.46, 7.56, 20.2], [1.03, 1.25, 20.18], [5.64, 0.93, 20.26], [7.84, 1.35, 20.33], [1.72, 5.68, 20.37], [5.12, 7.8, 20.41], [6.98, 3.52, 20.5], [3.91, 5.13, 20.5], [-1.73, 7.7, 20.59], [0.91, 4.28, 21.92], [4.4, 0.13, 21.99], [3.83, 2.39, 22.03], [6.8, 6.2, 22.14], [1.58, 2.18, 22.16], [4.53, 6.49, 22.19], [2.3, 6.77, 22.31], [8.5, 1.86, 22.42], [-1.3, 4.19, 22.43], [2.19, 0.03, 22.62], [1.75, 5.29, 23.97], [5.13, 7.6, 24.16], [5.44, 0.74, 23.84], [4.12, 5.09, 23.81], [4.5, 2.92, 24.21], [-1.77, 7.25, 24.09], [6.71, 3.3, 24.14], [2.09, 3.04, 24.28], [-0.43, 5.53, 24.02], [7.57, 1.15, 24.31], [2.63, 3.8, 43.34], [5.74, 2.2, 43.41], [4.32, 3.22, 42.67], [1.06, 5.09, 42.74], [1.96, 0.51, 42.23], [-0.48, 3.89, 42.12], [4.03, 2.3, 41.07], [1.98, 5.77, 40.97], [2.28, 1.25, 40.33], [-0.81, 3.36, 40.39], [0.4, 8.03, 40.14], [1.29, 3.09, 40.13], [5.97, 0.65, 39.38], [3.82, 4.37, 39.33], [1.96, 4.68, 39.13], [5.05, 2.53, 39.1], [8.29, 2.25, 38.57], [3.23, 1.59, 38.41], [1.65, 3.98, 37.41], [5.72, 3.29, 37.25], [-0.19, 3.05, 36.72], [2.86, 0.88, 36.69], [1.01, 1.22, 36.51], [4.98, 0.61, 36.48], [3.52, 2.45, 35.67], [1.39, 6.17, 35.64], [5.65, 2.18, 35.45], [2.59, 4.34, 35.43], [-0.28, 8.42, 34.9], [0.74, 3.4, 34.74], [5.28, 1.5, 33.72], [3.24, 5.13, 33.57], [3.44, 0.56, 33.04], [0.38, 2.72, 33.01], [1.58, 7.37, 32.83], [2.5, 2.44, 32.8], [1.05, 4.29, 31.98], [5.02, 3.68, 31.96], [3.17, 4.01, 31.77], [6.22, 1.85, 31.75], [0.3, 1.61, 31.22], [4.38, 0.92, 31.06], [2.84, 3.3, 30.06], [6.94, 2.66, 29.91], [0.99, 2.37, 29.39], [4.03, 0.21, 29.34], [2.18, 0.53, 29.06], [0.06, 4.28, 29.15], [4.74, 1.79, 28.32], [2.61, 5.51, 28.34], [0.77, 5.82, 28.09], [3.82, 3.68, 28.13], [0.93, 7.73, 27.54], [1.93, 2.8, 27.47], [0.56, 5.09, 26.41], [4.3, 4.3, 26.2], [1.84, 8.54, 25.81], [1.66, 1.94, 25.86], [-0.17, 2.41, 25.46], [3.53, 1.42, 25.61], [5.68, 8.12, 43.34], [-0.37, 6.52, 43.41], [-1.79, 7.54, 42.67], [7.17, 0.77, 42.74], [5.01, 4.83, 42.23], [2.57, 8.21, 42.12], [-2.09, 6.62, 41.07], [8.09, 1.45, 40.97], [5.33, 5.57, 40.33], [2.25, 7.68, 40.39], [6.51, 3.71, 40.14], [4.35, 7.41, 40.13], [-0.14, 4.97, 39.38], [0.76, 0.04, 39.33], [8.08, 0.36, 39.13], [-1.06, 6.85, 39.1], [2.17, 6.57, 38.57], [6.28, 5.91, 38.41], [4.71, 8.3, 37.41], [-0.39, 7.61, 37.25], [2.86, 7.37, 36.72], [5.91, 5.21, 36.69], [4.06, 5.54, 36.51], [-1.13, 4.93, 36.48], [6.58, 6.78, 35.67], [7.5, 1.85, 35.64], [-0.47, 6.5, 35.45], [8.7, 0.02, 35.43], [5.83, 4.1, 34.9], [3.8, 7.72, 34.74], [-0.83, 5.82, 33.72], [0.19, 0.81, 33.57], [6.5, 4.88, 33.04], [3.44, 7.04, 33.01], [7.7, 3.05, 32.83], [5.56, 6.77, 32.8], [4.1, 8.61, 31.98], [-1.09, 8.0, 31.96], [-2.94, 8.33, 31.77], [0.11, 6.17, 31.75], [3.36, 5.93, 31.22], [-1.73, 5.24, 31.06], [5.9, 7.66, 30.03], [0.81, 6.97, 29.92], [4.06, 6.73, 29.35], [7.14, 4.58, 29.32], [5.28, 4.91, 29.15], [3.11, 8.6, 29.13], [-1.37, 6.13, 28.27], [8.72, 1.18, 28.28], [6.86, 1.55, 28.16], [-2.4, 7.96, 27.96], [7.05, 3.45, 27.55], [4.89, 7.06, 27.3], [6.6, 0.98, 26.38], [1.22, 0.07, 25.98], [-1.3, 4.25, 25.73], [4.61, 6.11, 25.62], [2.73, 6.73, 25.41], [6.52, 5.84, 25.57]], "largest_force_eV_per_A": 0.011}, "run_times": ["structure search with the learned potential PET-MAD and D3 (220 atoms): 555 s on 16 vCPUs (AMD EPYC).", "r²SCAN+rVV10 potentials and edges of a bulk crystal in our DFT code, 2 runs (12 to 40 atoms): 5 to 9 s each on 16 vCPUs (AMD EPYC).", "HSE06 band edges of a bulk crystal in our DFT code (40 atoms): 12 s on 60 vCPUs (AMD EPYC).", "HSE06 band edges of a bulk crystal in our DFT code (12 atoms): 8 s on 16 vCPUs (AMD EPYC).", "r²SCAN+rVV10 relaxation of a slab in our DFT code, 5 runs (100 to 220 atoms): 45 to 571 s each on 16 vCPUs (Intel Xeon).", "r²SCAN+rVV10 single point of a slab in our DFT code, 2 runs (220 atoms): 274 to 302 s each on 60 vCPUs (Intel Xeon).", "r²SCAN+rVV10 single point of a slab in our DFT code, 3 runs (100 to 120 atoms): 97 to 130 s each on 16 vCPUs (Intel Xeon)."]}